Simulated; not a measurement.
{"series": "Pairs of F on a site of O with a defect on a site of Hf in polar Hf0.5Zr0.5O2 with its cations ordered, at the charge -3", "what_changes": "the partner", "about": "These values are gathered from the members' own records, and the series may have further members that aren't given here. A pair of members is compared in the methods that have both. The methods disagree on it if two put it in opposite orders, each by more than any stated margin, and it's otherwise too close to tell if one is within that margin. Signs are counted likewise. A percentage is null where the mean size is within the margin. Agreement between methods doesn't show that they're right.", "quantities": [{"quantity": "the relaxation volume with the Fermi level tied to the valence band's edge, in Å³", "methods_and_checks": ["Plane-wave PAW DFT, from supercells' stresses, with each method on its own lattice. Against measurements, and as a share of their mean size, HSE06 missed the volumes of 12 dopants in Si, Ge, GaAs and diamond by 20% on average, the pressure shifts of 16 levels in Si, Ge, GaAs and InP by 19%, and the traceless dipoles of 6 defects in Si and diamond by 26%, with every clear sign right. Most of those levels' shifts are largely the band's own. No other host was checked, and so no oxide or nitride."], "members": [{"member": "Sr on a site of Hf", "HSE06": 16.4, "DD-r²SCAN": 16.1, "r²SCAN": 16.5}, {"member": "a vacancy of Hf", "HSE06": 7.4, "DD-r²SCAN": 7.2, "r²SCAN": 7.0}], "agreement": {"margin": 0.7, "all methods": {"on_each_member's_sign": {"agree": 2, "disagree": 0}, "on_each_pair's_order": {"agree": 1, "disagree": 0}}, "DD-r²SCAN against HSE06": {"on_each_member's_sign": {"agree": 2, "disagree": 0}, "on_each_pair's_order": {"agree": 1, "disagree": 0}, "mean_difference": -0.25, "mean_absolute_difference_as_percent_of_the_mean_size": 2.1, "mean_absolute_difference_in_changes_between_members_as_percent_of_their_mean_size": 1.1}, "r²SCAN against HSE06": {"on_each_member's_sign": {"agree": 2, "disagree": 0}, "on_each_pair's_order": {"agree": 1, "disagree": 0}, "mean_difference": -0.15, "mean_absolute_difference_as_percent_of_the_mean_size": 2.1, "mean_absolute_difference_in_changes_between_members_as_percent_of_their_mean_size": 5.6}}}]}